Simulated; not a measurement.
{"formula": "Ca7Al13", "space_group": "P-3m1", "property": "plasma frequency and Fermi velocity", "method": {"name": "r²SCAN", "program": "The DFT code and BoltzTraP2 26.3.1", "known_error": "In our tests on 28 metals, its plasma frequencies missed the measured ones by 13% in the median and were mostly too high, most of all in the magnets Fe and FeSn, at 1.7 and 2.6 times the measured."}, "notes": ["BoltzTraP2 interpolated the bands from 412 irreducible k-points. The sums over the Fermi surface are at 300 K, without spin–orbit coupling. The plasma frequency is Drude's, unscreened. All electrons are taken to have one mean free path λ, which isn't calculated. Correlations that make electrons heavier are left out."], "values": {"plasma_frequency_eV": 3.45, "rms_fermi_velocity_1e5_m_per_s": 4.7, "resistivity_times_mean_free_path_1e-16_ohm_m2": 21.6, "lowest_plasma_frequency_eV": 2.06, "highest_plasma_frequency_eV": 3.97, "resistivity_times_mean_free_path_along_best_axis_1e-16_ohm_m2": 17.1, "resistivity_times_mean_free_path_along_worst_axis_1e-16_ohm_m2": 45.3}, "structure": {"cell": {"a": 5.64, "c": 16.05}, "sites": [["Ca", "1a", 0, 0, 0], ["Ca", "2c", 0, 0, 0.3933], ["Ca", "2d", "1/3", "2/3", 0.1088], ["Ca", "2d", "1/3", "2/3", 0.3216], ["Al", "2d", "1/3", "2/3", 0.6451], ["Al", "2d", "1/3", "2/3", 0.9163], ["Al", "3f", 0.5, 0, 0.5], ["Al", "6i", 0.1627, 0.8373, 0.785]], "relaxed_in": "r²SCAN", "starting_structure": "a guess, made by putting other elements into another crystal's structure, and relaxing or resizing it with learned potentials"}, "ground_state": {"method": "r²SCAN", "program": "dft", "energy_above_hull_meV_per_atom": 9, "magnetic_order": "none"}, "notes_on_the_results": {"notes": ["The plasma frequency is 3.97 eV in the ab plane and 2.06 along c, with a root mean square of 3.45. On their own k-mesh, these sums have 0.46 states per eV and atom at the Fermi level.", "The resistivity times λ is 17.1 × 10⁻¹⁶ Ω m² in the ab plane and 45.3 along c, with a harmonic mean of 21.6."]}, "run_times": {"this_property": ["r²SCAN single point with band energies, 7 runs (20 atoms, 144 k-points): from 10 s (bands at 25 k-points) to 45 s (bands at 320 k-points) on 16 vCPUs (AMD EPYC), summing to 3.3 min.", "BoltzTraP2, band interpolation and Boltzmann transport, 4 runs (20 atoms, 8 bands): from 3 s (25 irreducible k-points) to 5 s (412 irreducible k-points) on 4 vCPUs (AMD EPYC), summing to 16 s.", "Together these used 54 vCPU-minutes."]}}